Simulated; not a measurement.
{"series": "Defects between the sites in α-Al2O3, at the charge -2", "what_changes": "the guest", "about": "These values are gathered from the members' own records, and the series may have further members that aren't given here. A pair of members is compared in the methods that have both. The methods disagree on it if two put it in opposite orders, each by more than any stated margin, and it's otherwise too close to tell if one is within that margin. Signs are counted likewise. A percentage is null where the mean size is within the margin. Agreement between methods doesn't show that they're right.", "quantities": [{"quantity": "the relaxation volume with the Fermi level tied to the valence band's edge, in Å³", "methods_and_checks": ["Plane-wave PAW DFT, from supercells' stresses, with each method on its own lattice. Against measurements, and as a share of their mean size, HSE06 missed the volumes of 12 dopants in Si, Ge, GaAs and diamond by 20% on average, the pressure shifts of 16 levels in Si, Ge, GaAs and InP by 19%, and the traceless dipoles of 6 defects in Si and diamond by 26%, with every clear sign right. Most of those levels' shifts are largely the band's own. No other host was checked, and so no oxide or nitride."], "members": [{"member": "an interstitial C", "note": "The search had doubts of its own about this state, such as a rearranged host or a poor fit to a point charge.", "HSE06": 15.1, "DD-r²SCAN": 14.8, "r²SCAN": 15.1}, {"member": "an interstitial O", "HSE06": 11.4, "DD-r²SCAN": 11.2, "r²SCAN": 11.6}], "agreement": {"margin": 0.7, "all methods": {"on_each_member's_sign": {"agree": 2, "disagree": 0}, "on_each_pair's_order": {"agree": 1, "disagree": 0}}, "DD-r²SCAN against HSE06": {"on_each_member's_sign": {"agree": 2, "disagree": 0}, "on_each_pair's_order": {"agree": 1, "disagree": 0}, "mean_difference": -0.25, "mean_absolute_difference_as_percent_of_the_mean_size": 1.9, "mean_absolute_difference_in_changes_between_members_as_percent_of_their_mean_size": 2.7}, "r²SCAN against HSE06": {"on_each_member's_sign": {"agree": 2, "disagree": 0}, "on_each_pair's_order": {"agree": 1, "disagree": 0}, "mean_difference": 0.1, "mean_absolute_difference_as_percent_of_the_mean_size": 0.8, "mean_absolute_difference_in_changes_between_members_as_percent_of_their_mean_size": 5.4}}}]}